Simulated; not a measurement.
{"series": "Wet etching by F⁻, with 3 further water molecules: M(OH)₃–NH₂", "what_changes": "the element M", "about": "These values are gathered from the members' own records, and the series may have further members that aren't given here. A pair of members is compared in the methods that have both. The methods disagree on it if two put it in opposite orders, each by more than any stated margin, and it's otherwise too close to tell if one is within that margin. Signs are counted likewise. A percentage is null where the mean size is within the margin. Agreement between methods doesn't show that they're right.", "quantities": [{"quantity": "the free-energy barrier at 25 °C, in kJ/mol, as the largest rise from the separate reactants, their complex or an intermediate", "methods_and_checks": ["Each cluster is a free molecule, whose name gives the bond that breaks after a dash, or as atoms 1 and 2 of its SMILES, and one step's rate isn't a film's etch rate. The functionals' values are def2-TZVPD single points by PySCF 2.15.1, in SMD water unless another continuum is named, on B3LYP-D4's structures, which a learned potential proposed, and with B3LYP-D4's vibrations. Any CCSD(T) is Psi4 1.11's DLPNO, with MP2's correction to the basis limit and ωB97M-V's solvation. The separate reactants are the cluster alone, and the etchant with its waters, each at 1 mol/L but for water, which is pure. Every method's barrier is along the path whose top is the lowest found by ωB97M-V, though it may start from a minimum beside that path, and every method's highest free energy is on that same path, which needn't be the lowest by the other methods. These calculations missed their check against measurements. ωB97M-V's barriers are 13 kJ/mol (17%) off on average for molecules in water, and order 49 of 53 clearly different pairs rightly, but its differences are about as far off as the measured ones are large. Against films' etch rates it's 27 kJ/mol (30%) off for Si, Ge and their compounds, and 44 (54%) too low for metals' oxides. It orders only 24 of 35 clear pairs of films rightly, and wrongly makes nitride faster than silica in dilute HF, and Ge slower than Si in H₂O₂.", {"for": ["Ti(OH)₃–NH₂", "Zr(OH)₃–NH₂", "Hf(OH)₃–NH₂"], "about": "A metal starts with at most four neighbours here, fewer than it has in many solids, and so may react far more easily than its film. Its levels include its uptake of water, which is taken to be fast, so they aren't like for like with a nonmetal's. It can take up only the case's own few waters, which it shares with any second metal, so it may still have too few."}], "members": [{"member": "Si(OH)₃–NH₂", "note": "Associative.", "ωB97M-V": 46.0, "PBE0-D3(BJ)": 41.6, "r²SCAN-D4": 33.5, "LC-ωPBE-D3(BJ)": 49.8, "CCSD(T)": 46.9, "ωB97M-V in C-PCM": 40.8}, {"member": "Ge(OH)₃–NH₂", "note": "Associative.", "ωB97M-V": 38.4, "PBE0-D3(BJ)": 37.2, "r²SCAN-D4": 23.8, "LC-ωPBE-D3(BJ)": 46.1, "CCSD(T)": 52.3, "ωB97M-V in C-PCM": 31.3}, {"member": "Ti(OH)₃–NH₂", "note": "Binding first. The cluster's form has NH₃(Ti) and O(Ti) in place of the named form's NH₂(Ti) and OH(Ti), since none was found that is clearly lower by ωB97M-V.", "ωB97M-V": 23.4, "PBE0-D3(BJ)": 25.5, "r²SCAN-D4": 19.8, "LC-ωPBE-D3(BJ)": 25.0, "CCSD(T)": 33.2, "ωB97M-V in C-PCM": 13.3}, {"member": "Zr(OH)₃–NH₂", "note": "Binding first. The cluster's form has NH₃(Zr) and O(Zr) in place of the named form's NH₂(Zr) and OH(Zr), since none was found that is clearly lower by ωB97M-V.", "ωB97M-V": 38.4, "PBE0-D3(BJ)": 35.2, "r²SCAN-D4": 34.0, "LC-ωPBE-D3(BJ)": 40.6, "CCSD(T)": 43.0, "ωB97M-V in C-PCM": 46.8}, {"member": "Hf(OH)₃–NH₂", "note": "Binding first.", "ωB97M-V": 45.9, "PBE0-D3(BJ)": 42.1, "r²SCAN-D4": 40.7, "LC-ωPBE-D3(BJ)": 48.4, "CCSD(T)": 48.7, "ωB97M-V in C-PCM": 53.2}], "agreement": {"margin": 4.0, "all methods": {"on_each_member's_sign": {"agree": 5, "disagree": 0}, "on_each_pair's_order": {"agree": 4, "disagree": 3, "too_close_to_tell": 3}}, "PBE0-D3(BJ) against ωB97M-V": {"on_each_member's_sign": {"agree": 5, "disagree": 0}, "on_each_pair's_order": {"agree": 8, "disagree": 0, "too_close_to_tell": 2}, "mean_difference": -2.1, "mean_absolute_difference_as_percent_of_the_mean_size": 7.7, "mean_absolute_difference_in_changes_between_members_as_percent_of_their_mean_size": 29.6}, "r²SCAN-D4 against ωB97M-V": {"on_each_member's_sign": {"agree": 5, "disagree": 0}, "on_each_pair's_order": {"agree": 6, "disagree": 0, "too_close_to_tell": 4}, "mean_difference": -8.06, "mean_absolute_difference_as_percent_of_the_mean_size": 21.0, "mean_absolute_difference_in_changes_between_members_as_percent_of_their_mean_size": 57.1}, "LC-ωPBE-D3(BJ) against ωB97M-V": {"on_each_member's_sign": {"agree": 5, "disagree": 0}, "on_each_pair's_order": {"agree": 6, "disagree": 0, "too_close_to_tell": 4}, "mean_difference": 3.56, "mean_absolute_difference_as_percent_of_the_mean_size": 9.3, "mean_absolute_difference_in_changes_between_members_as_percent_of_their_mean_size": 26.2}, "CCSD(T) against ωB97M-V": {"on_each_member's_sign": {"agree": 5, "disagree": 0}, "on_each_pair's_order": {"agree": 5, "disagree": 1, "too_close_to_tell": 4}, "mean_difference": 6.4, "mean_absolute_difference_as_percent_of_the_mean_size": 16.7, "mean_absolute_difference_in_changes_between_members_as_percent_of_their_mean_size": 62.6}, "ωB97M-V in C-PCM against ωB97M-V": {"on_each_member's_sign": {"agree": 5, "disagree": 0}, "on_each_pair's_order": {"agree": 7, "disagree": 1, "too_close_to_tell": 2}, "mean_difference": -1.34, "mean_absolute_difference_as_percent_of_the_mean_size": 19.8, "mean_absolute_difference_in_changes_between_members_as_percent_of_their_mean_size": 97.5}}}, {"quantity": "the path's highest free energy above the separate reactants at 25 °C, in kJ/mol", "methods_and_checks": ["Each cluster is a free molecule, whose name gives the bond that breaks after a dash, or as atoms 1 and 2 of its SMILES, and one step's rate isn't a film's etch rate. The functionals' values are def2-TZVPD single points by PySCF 2.15.1, in SMD water unless another continuum is named, on B3LYP-D4's structures, which a learned potential proposed, and with B3LYP-D4's vibrations. Any CCSD(T) is Psi4 1.11's DLPNO, with MP2's correction to the basis limit and ωB97M-V's solvation. The separate reactants are the cluster alone, and the etchant with its waters, each at 1 mol/L but for water, which is pure. Every method's barrier is along the path whose top is the lowest found by ωB97M-V, though it may start from a minimum beside that path, and every method's highest free energy is on that same path, which needn't be the lowest by the other methods. These calculations missed their check against measurements. ωB97M-V's barriers are 13 kJ/mol (17%) off on average for molecules in water, and order 49 of 53 clearly different pairs rightly, but its differences are about as far off as the measured ones are large. Against films' etch rates it's 27 kJ/mol (30%) off for Si, Ge and their compounds, and 44 (54%) too low for metals' oxides. It orders only 24 of 35 clear pairs of films rightly, and wrongly makes nitride faster than silica in dilute HF, and Ge slower than Si in H₂O₂.", {"for": ["Ti(OH)₃–NH₂", "Zr(OH)₃–NH₂", "Hf(OH)₃–NH₂"], "about": "A metal starts with at most four neighbours here, fewer than it has in many solids, and so may react far more easily than its film. Its levels include its uptake of water, which is taken to be fast, so they aren't like for like with a nonmetal's. It can take up only the case's own few waters, which it shares with any second metal, so it may still have too few."}], "members": [{"member": "Si(OH)₃–NH₂", "ωB97M-V": 46.0, "PBE0-D3(BJ)": 41.6, "r²SCAN-D4": 33.5, "LC-ωPBE-D3(BJ)": 49.8, "CCSD(T)": 46.9, "ωB97M-V in C-PCM": 40.8}, {"member": "Ge(OH)₃–NH₂", "ωB97M-V": 38.4, "PBE0-D3(BJ)": 37.2, "r²SCAN-D4": 23.8, "LC-ωPBE-D3(BJ)": 46.1, "CCSD(T)": 52.3, "ωB97M-V in C-PCM": 31.3}, {"member": "Ti(OH)₃–NH₂", "ωB97M-V": 15.7, "PBE0-D3(BJ)": 25.5, "r²SCAN-D4": 11.2, "LC-ωPBE-D3(BJ)": 25.0, "CCSD(T)": 15.6, "ωB97M-V in C-PCM": 7.4}, {"member": "Zr(OH)₃–NH₂", "ωB97M-V": -55.5, "PBE0-D3(BJ)": -34.3, "r²SCAN-D4": -54.5, "LC-ωPBE-D3(BJ)": -45.3, "CCSD(T)": -32.9, "ωB97M-V in C-PCM": -87.1}, {"member": "Hf(OH)₃–NH₂", "ωB97M-V": -70.4, "PBE0-D3(BJ)": -51.5, "r²SCAN-D4": -73.3, "LC-ωPBE-D3(BJ)": -63.2, "CCSD(T)": -63.2, "ωB97M-V in C-PCM": -88.4}], "agreement": {"margin": 4.0, "all methods": {"on_each_member's_sign": {"agree": 5, "disagree": 0}, "on_each_pair's_order": {"agree": 8, "disagree": 1, "too_close_to_tell": 1}}, "PBE0-D3(BJ) against ωB97M-V": {"on_each_member's_sign": {"agree": 5, "disagree": 0}, "on_each_pair's_order": {"agree": 10, "disagree": 0}, "mean_difference": 8.86, "mean_absolute_difference_as_percent_of_the_mean_size": 24.6, "mean_absolute_difference_in_changes_between_members_as_percent_of_their_mean_size": 21.8}, "r²SCAN-D4 against ωB97M-V": {"on_each_member's_sign": {"agree": 5, "disagree": 0}, "on_each_pair's_order": {"agree": 10, "disagree": 0}, "mean_difference": -6.7, "mean_absolute_difference_as_percent_of_the_mean_size": 15.7, "mean_absolute_difference_in_changes_between_members_as_percent_of_their_mean_size": 12.5}, "LC-ωPBE-D3(BJ) against ωB97M-V": {"on_each_member's_sign": {"agree": 5, "disagree": 0}, "on_each_pair's_order": {"agree": 9, "disagree": 0, "too_close_to_tell": 1}, "mean_difference": 7.64, "mean_absolute_difference_as_percent_of_the_mean_size": 16.9, "mean_absolute_difference_in_changes_between_members_as_percent_of_their_mean_size": 4.6}, "CCSD(T) against ωB97M-V": {"on_each_member's_sign": {"agree": 5, "disagree": 0}, "on_each_pair's_order": {"agree": 9, "disagree": 1}, "mean_difference": 8.9, "mean_absolute_difference_as_percent_of_the_mean_size": 19.8, "mean_absolute_difference_in_changes_between_members_as_percent_of_their_mean_size": 17.9}, "ωB97M-V in C-PCM against ωB97M-V": {"on_each_member's_sign": {"agree": 5, "disagree": 0}, "on_each_pair's_order": {"agree": 9, "disagree": 0, "too_close_to_tell": 1}, "mean_difference": -14.0, "mean_absolute_difference_as_percent_of_the_mean_size": 31.1, "mean_absolute_difference_in_changes_between_members_as_percent_of_their_mean_size": 19.5}}}]}